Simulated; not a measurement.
{"material": "P6₃/mmc MoSe₂(0001) on I4/mmm Na₂HgO₂(001)", "family": "junctions of semiconductors and insulators", "design": {"substrate": "Na2HgO2", "film": "MoSe2", "fit": 1}, "method": "One abrupt interface between two stoichiometric slabs in vacuum, at 0 K, with the film strained to the substrate. Indices are on the axes of each space group's standard setting. Each crystal was relaxed beforehand in r²SCAN+rVV10 in VASP. The learned potential PET-MAD ranked its faces and endings, and with D3 chose the arrangement, and but for magnetic metals and some other magnets set the film's thinning and inner displacements and each slab's far face, which DFT holds as they are. r²SCAN+rVV10 in our DFT code (PAW, 480 eV, dipole correction) relaxed up to 6 Å on each side of the interface, and the same atoms of each slab alone, for up to three pairs of endings. The values are those of the pair with the highest work of separation less the cost of its two cuts, which is the potential's less what the bare slabs gain in DFT. Band edges are those of the unstrained bulk crystals in HSE06, plus any spin–orbit shift from r²SCAN in VASP, lined up by the atoms' potentials in each slab's middle, and followed to the interface along any field there.", "check_against_measurements": {"summary": "The valence offsets were compared with published measurements on 103 pairs, whatever face was measured, and the conduction offsets on 40, many of them derived from measured gaps. They were 0.91 and 0.93 eV off (root mean square). Half of the valence offsets were within 0.38 eV, but 19 missed by over 1 eV, and the worst by 3.9 eV. Sorted afterwards, those with a face that is said to be made neutral by a partly filled plane, or with a warning of a field, did no better than predicting no change, and those with a gap of over 6 eV were about 1.2 eV off. The work and the dipole are unchecked. About a fifth of the library was added after this comparison: most of its magnets, ordered alloys and semimetals, every crystal of over 24 atoms, and those with Pr, Nd or a noble gas.", "properties": {"valence offset": {"bar": "missed, with a mean error in a change of 0.92 eV, against a bar of 0.35 and 1.76 for predicting no change", "least_change_taken_as_resolved": "0.95 eV"}, "conduction offset": {"bar": "missed, with a mean error in a change of 0.70 eV, against a bar of 0.35 and 1.42 for predicting no change", "least_change_taken_as_resolved": "0.95 eV"}}}, "known_limit": "Our DFT code often warns that a k-mesh, which is shifted off Γ, lacks the crystal's symmetry. For 107 bulk crystals with that warning, the HSE06 gaps were within 0.1 eV of VASP's. Its effect on the slabs is untested.", "warnings": ["Nothing tests how far the two crystals would react in time, or whether this interface could be grown. Other faces, endings or oxygen contents can give very different values."], "substrate": {"formula": "Na2HgO2", "space_group": "I4/mmm", "lattice_lengths_A": [3.349, 3.349, 13.312], "face": "(001)", "cells_in_the_ending": 1, "outer_planes_before_relaxing": "Na, O at 0.4 Å, Hg at 2.4 Å", "on_the_relaxed_bare_face": "each element's outermost atom lies at a depth of 0.0 Å for Na, 0.3 Å for O and 2.3 Å for Hg", "hse06_gap_eV": 2.79, "r2scan_rvv10_gap_without_spin_orbit_coupling_eV": 1.97, "spin_orbit_coupling_included": true, "bare_ionisation_energy_eV": 4.48, "bare_electron_affinity_eV": 1.69}, "film": {"formula": "MoSe2", "space_group": "P6_3/mmc", "lattice_lengths_A": [3.31, 3.31, 13.126], "face": "(0001)", "cells_in_the_ending": 1, "outer_planes_before_relaxing": "Se, Mo at 1.7 Å", "on_the_relaxed_bare_face": "each element's outermost atom lies at a depth of 0.0 Å for Se and 1.7 Å for Mo", "note": "The lattice lengths are the unstrained crystal's, and the bare levels the strained film's.", "hse06_gap_eV": 1.4, "r2scan_rvv10_gap_without_spin_orbit_coupling_eV": 1.0, "spin_orbit_coupling_included": true, "bare_ionisation_energy_eV": 5.36, "bare_electron_affinity_eV": 3.96}, "fit": "6 cells of MoSe₂(0001) on 5 of Na₂HgO₂(001), with [11-20] along [010], in 56.1 Å² and 147 atoms; the film is strained by +1.2% and −2.6% in the plane and +0.7% along its normal", "values": {"valence_offset_eV": -0.3, "conduction_offset_eV": -1.69, "work_of_separation_J_per_m2": 0.32, "shortest_distance_across_A": 2.99, "interface_dipole_eV": 0.58, "alignment": "staggered (type II), with the lower conduction edge in MoSe₂ and the higher valence edge in Na₂HgO₂"}, "standard_errors": {}, "definitions": {"valence_offset_eV": "The film's valence edge less the substrate's.", "conduction_offset_eV": "The film's conduction edge less the substrate's.", "work_of_separation_J_per_m2": "The energy to part the interface into two relaxed slabs, with the film still strained.", "shortest_distance_across_A": "The shortest distance between an atom of the substrate and one of the film.", "interface_dipole_eV": "How far joining raises the film's levels against the substrate's, from where a common vacuum level puts them."}, "search": ["the learned potential PET-MAD, with D3's dispersion, relaxed 32 placings, and has a work of separation of 0.45 J/m² for this one", "Na₂HgO₂ ends, before relaxing and in one cell of its face, in Na, O at 0.4 Å, Hg at 2.4 Å", "MoSe₂ ends, before relaxing and in one cell of its face, in Se, Mo at 1.7 Å"], "other_endings": [], "bonding": "shortest distance across 2.99 Å (Se–Na, the film's atom first); contacts within 1.17 times their covalent radii and 0.7 Å of both atoms' shortest: Se–Na 7.1 per nm² at 2.99–3.32 Å", "structure": {"cell_A": [[3.349, 0.0, 0.0], [0.0, 16.745, 0.0], [0.0, 0.0, 57.6]], "symbols": "Na O Hg O Na Na O Hg O Na Na O Hg O Na Na O Hg O Na Na O Hg O Na Na O Hg O Na Na O Hg O Na Na O Hg O Na Na O Hg O Na Na O Hg O Na Na O Hg O Na Na O Hg O Na Na O Hg O Na Na O Hg O Na Na O Hg O Na Se Mo Se Se Mo Se Se Mo Se Se Mo Se Se Mo Se Se Mo Se Se Mo Se Se Mo Se Se Mo Se Se Mo Se Se Mo Se Se Mo Se Se Mo Se Se Mo Se Se Mo Se Se Mo Se Se Mo Se Se Mo Se Se Mo Se Se Mo Se Se Mo Se Se Mo Se Se Mo Se Se Mo Se", "substrate_atoms": 75, "positions_from_the_learned_potential_A": [[1.68, 1.67, 6.8], [0.01, 3.35, 7.12], [0.01, 0.0, 9.11], [3.35, 16.74, 11.1], [1.67, 1.67, 11.46], [0.0, 0.0, 13.38], [1.67, 1.67, 13.75], [1.67, 1.67, 15.75], [1.67, 1.67, 17.74], [0.0, 0.0, 18.11], [1.7, 1.67, 20.06], [0.0, 3.36, 20.41], [0.0, 0.01, 22.39], [3.34, 0.01, 24.38], [1.68, 1.68, 24.76], [1.68, 5.02, 6.8], [0.01, 6.7, 7.12], [0.01, 3.35, 9.11], [3.35, 3.35, 11.1], [1.67, 5.02, 11.46], [0.0, 3.35, 13.38], [1.67, 5.02, 13.75], [1.67, 5.02, 15.75], [1.67, 5.02, 17.74], [0.0, 3.35, 18.11], [1.7, 5.01, 20.04], [3.35, 6.7, 20.39], [0.01, 3.36, 22.4], [0.02, 3.36, 24.38], [1.68, 5.03, 24.79], [1.68, 8.37, 6.8], [0.01, 10.05, 7.12], [0.01, 6.7, 9.11], [3.35, 6.7, 11.1], [1.67, 8.37, 11.46], [0.0, 6.7, 13.38], [1.67, 8.37, 13.75], [1.67, 8.37, 15.75], [1.67, 8.37, 17.74], [0.0, 6.7, 18.11], [1.66, 8.38, 20.05], [0.0, 10.07, 20.39], [3.35, 6.7, 22.38], [0.0, 6.71, 24.36], [1.66, 8.39, 24.69], [1.68, 11.72, 6.8], [0.01, 13.4, 7.12], [0.01, 10.05, 9.11], [3.35, 10.05, 11.1], [1.67, 11.72, 11.46], [0.0, 10.05, 13.38], [1.67, 11.72, 13.75], [1.67, 11.72, 15.75], [1.67, 11.72, 17.74], [0.0, 10.05, 18.11], [1.67, 11.74, 20.06], [0.0, 13.42, 20.4], [3.35, 10.07, 22.38], [3.34, 10.06, 24.36], [1.68, 11.73, 24.77], [1.68, 15.07, 6.8], [0.01, 16.74, 7.12], [0.01, 13.4, 9.11], [3.35, 13.4, 11.1], [1.67, 15.07, 11.46], [0.0, 13.4, 13.38], [1.67, 15.07, 13.75], [1.67, 15.07, 15.75], [1.67, 15.07, 17.74], [0.0, 13.4, 18.11], [1.67, 15.1, 20.04], [0.01, 0.02, 20.39], [0.0, 13.41, 22.4], [3.35, 13.41, 24.38], [1.67, 15.08, 24.77], [0.11, 15.09, 50.8], [1.78, 14.17, 49.14], [0.11, 15.09, 47.48], [1.78, 14.16, 44.18], [0.11, 15.08, 42.51], [1.78, 14.16, 40.84], [0.1, 15.09, 37.57], [1.78, 14.17, 35.91], [0.11, 15.09, 34.24], [1.78, 14.14, 30.95], [0.11, 15.05, 29.3], [1.78, 14.12, 27.65], [1.78, 12.3, 50.8], [0.11, 11.38, 49.14], [1.78, 12.3, 47.48], [0.11, 11.37, 44.18], [1.78, 12.29, 42.51], [0.11, 11.37, 40.84], [1.78, 12.3, 37.57], [0.11, 11.38, 35.91], [1.78, 12.3, 34.24], [0.11, 11.35, 30.97], [1.78, 12.26, 29.31], [0.11, 11.32, 27.66], [0.11, 9.51, 50.8], [1.78, 8.59, 49.14], [0.11, 9.51, 47.48], [1.78, 8.58, 44.18], [0.11, 9.5, 42.51], [1.78, 8.58, 40.84], [0.1, 9.51, 37.57], [1.78, 8.59, 35.91], [0.11, 9.51, 34.24], [1.78, 8.54, 30.99], [0.11, 9.46, 29.33], [1.79, 8.55, 27.68], [1.78, 6.72, 50.8], [0.11, 5.8, 49.14], [1.78, 6.72, 47.48], [0.11, 5.79, 44.18], [1.78, 6.71, 42.51], [0.11, 5.79, 40.84], [1.78, 6.72, 37.57], [0.11, 5.8, 35.91], [1.78, 6.72, 34.24], [0.11, 5.76, 30.98], [1.79, 6.67, 29.32], [0.11, 5.76, 27.66], [0.11, 3.93, 50.8], [1.78, 3.01, 49.14], [0.11, 3.93, 47.48], [1.78, 3.0, 44.18], [0.11, 3.92, 42.51], [1.78, 3.0, 40.84], [0.1, 3.93, 37.57], [1.78, 3.01, 35.91], [0.11, 3.93, 34.24], [1.79, 2.96, 30.98], [0.11, 3.89, 29.33], [1.79, 2.98, 27.66], [1.78, 1.14, 50.8], [0.11, 0.22, 49.14], [1.78, 1.13, 47.48], [0.11, 0.21, 44.18], [1.78, 1.12, 42.51], [0.11, 0.21, 40.84], [1.78, 1.14, 37.57], [0.11, 0.22, 35.91], [1.78, 1.14, 34.24], [0.1, 0.17, 30.96], [1.78, 1.09, 29.3], [0.11, 0.18, 27.64]], "relaxed_positions_A": [[1.68, 1.67, 6.8], [0.01, 3.35, 7.12], [0.01, 0.0, 9.11], [3.35, 16.74, 11.1], [1.67, 1.67, 11.46], [0.0, 0.0, 13.38], [1.67, 1.67, 13.75], [1.67, 1.67, 15.75], [1.67, 1.67, 17.74], [0.0, 0.0, 18.11], [1.68, 1.68, 20.05], [0.0, 3.35, 20.44], [-0.0, 0.01, 22.4], [3.34, 0.01, 24.38], [1.67, 1.68, 24.73], [1.68, 5.02, 6.8], [0.01, 6.7, 7.12], [0.01, 3.35, 9.11], [3.35, 3.35, 11.1], [1.67, 5.02, 11.46], [0.0, 3.35, 13.38], [1.67, 5.02, 13.75], [1.67, 5.02, 15.75], [1.67, 5.02, 17.74], [0.0, 3.35, 18.11], [1.68, 5.02, 20.05], [3.35, 6.7, 20.42], [0.0, 3.36, 22.42], [0.0, 3.36, 24.4], [1.68, 5.03, 24.74], [1.68, 8.37, 6.8], [0.01, 10.05, 7.12], [0.01, 6.7, 9.11], [3.35, 6.7, 11.1], [1.67, 8.37, 11.46], [0.0, 6.7, 13.38], [1.67, 8.37, 13.75], [1.67, 8.37, 15.75], [1.67, 8.37, 17.74], [0.0, 6.7, 18.11], [1.67, 8.38, 20.05], [-0.0, 10.05, 20.42], [3.35, 6.7, 22.4], [-0.0, 6.7, 24.38], [1.67, 8.38, 24.67], [1.68, 11.72, 6.8], [0.01, 13.4, 7.12], [0.01, 10.05, 9.11], [3.35, 10.05, 11.1], [1.67, 11.72, 11.46], [0.0, 10.05, 13.38], [1.67, 11.72, 13.75], [1.67, 11.72, 15.75], [1.67, 11.72, 17.74], [0.0, 10.05, 18.11], [1.67, 11.73, 20.05], [0.0, 13.4, 20.43], [3.35, 10.06, 22.4], [3.35, 10.06, 24.38], [1.68, 11.73, 24.74], [1.68, 15.07, 6.8], [0.01, 16.74, 7.12], [0.01, 13.4, 9.11], [3.35, 13.4, 11.1], [1.67, 15.07, 11.46], [0.0, 13.4, 13.38], [1.67, 15.07, 13.75], [1.67, 15.07, 15.75], [1.67, 15.07, 17.74], [0.0, 13.4, 18.11], [1.68, 15.07, 20.05], [0.0, 0.0, 20.42], [0.0, 13.4, 22.41], [3.35, 13.4, 24.39], [1.67, 15.08, 24.71], [0.11, 15.03, 50.79], [1.79, 14.12, 49.13], [0.11, 15.03, 47.47], [1.79, 14.1, 44.17], [0.11, 15.02, 42.5], [1.78, 14.1, 40.83], [0.11, 15.03, 37.56], [1.79, 14.11, 35.9], [0.11, 15.03, 34.23], [1.79, 14.14, 30.97], [0.11, 15.06, 29.31], [1.79, 14.14, 27.64], [1.79, 12.24, 50.79], [0.11, 11.32, 49.13], [1.79, 12.24, 47.47], [0.11, 11.31, 44.17], [1.78, 12.23, 42.5], [0.11, 11.31, 40.83], [1.78, 12.24, 37.56], [0.11, 11.32, 35.9], [1.79, 12.24, 34.23], [0.11, 11.35, 30.97], [1.79, 12.26, 29.3], [0.11, 11.34, 27.64], [0.11, 9.45, 50.79], [1.79, 8.53, 49.13], [0.11, 9.45, 47.47], [1.79, 8.52, 44.17], [0.11, 9.44, 42.5], [1.78, 8.52, 40.83], [0.11, 9.45, 37.56], [1.79, 8.53, 35.9], [0.11, 9.45, 34.23], [1.79, 8.56, 30.97], [0.11, 9.47, 29.31], [1.79, 8.56, 27.65], [1.79, 6.66, 50.79], [0.11, 5.74, 49.13], [1.79, 6.66, 47.47], [0.11, 5.73, 44.17], [1.78, 6.65, 42.5], [0.11, 5.73, 40.83], [1.78, 6.66, 37.56], [0.11, 5.74, 35.9], [1.79, 6.66, 34.23], [0.11, 5.76, 30.97], [1.79, 6.68, 29.31], [0.11, 5.76, 27.64], [0.11, 3.87, 50.79], [1.79, 2.95, 49.13], [0.11, 3.87, 47.47], [1.79, 2.94, 44.17], [0.11, 3.86, 42.5], [1.78, 2.94, 40.83], [0.11, 3.87, 37.56], [1.79, 2.95, 35.9], [0.11, 3.87, 34.23], [1.79, 2.97, 30.97], [0.11, 3.89, 29.31], [1.79, 2.98, 27.64], [1.79, 1.08, 50.79], [0.11, 0.16, 49.13], [1.79, 1.08, 47.47], [0.11, 0.15, 44.17], [1.78, 1.07, 42.5], [0.11, 0.15, 40.83], [1.78, 1.08, 37.56], [0.11, 0.16, 35.9], [1.79, 1.08, 34.23], [0.11, 0.18, 30.97], [1.79, 1.1, 29.31], [0.11, 0.18, 27.64]], "largest_force_eV_per_A": 0.011}, "run_times": ["structure search with the learned potential PET-MAD and D3 (147 atoms): 201 s on 16 vCPUs (Intel Xeon).", "r²SCAN+rVV10 potentials and edges of a bulk crystal in our DFT code, 2 runs (5 to 6 atoms): 4 to 5 s each on 16 vCPUs (AMD EPYC).", "HSE06 band edges of a bulk crystal in our DFT code, 2 runs (5 to 6 atoms): 7 to 9 s each on 16 vCPUs (AMD EPYC).", "r²SCAN+rVV10 relaxation of a slab in our DFT code, 3 runs (72 to 147 atoms): 91 to 1,620 s each on 16 vCPUs (Intel Xeon).", "r²SCAN+rVV10 single point of a slab in our DFT code, 3 runs (72 to 147 atoms): 26 to 376 s each on 16 vCPUs (Intel Xeon)."]}